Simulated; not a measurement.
{"property": "energy of slip along a plane", "host": "CdSe", "host_structure": "zinc-blende", "slip": "slip by 1/2[1 -1 0] on (1 1 1), in the glide set", "series": ["The slip by 1/2[1 -1 0] on (1 1 1), in the glide set in zinc-blende crystals", "Slip in zinc-blende CdSe"], "definition": "It's the generalised stacking-fault energy: the excess over the perfect crystal, for each unit of area, as the crystal above a plane slips on that below. Its highest value is the unstable fault energy, and isn't a dislocation's Peierls barrier. On the straight path the atoms and the cell relax only along the normal. Its second half mirrors its first. On the free path they also relax sideways, at right angles to the vector. No atom relaxes along the vector, and the plane keeps its smallest cell, so a lower route may exist.", "method": "r²SCAN, with plane waves and PAW, in a leaning periodic cell of 12 atoms with no vacuum, and one slip plane in its 21 Å. The learned potential PET-MAD mapped 165 shifts, up to 1.5 Å to either side of the straight path. Its lowest route gave the free path's starts. The plane waves faded out smoothly about a cutoff of 450 eV, with Gaussian smearing of 0.05 eV, and energies are taken to zero width. It was relaxed on 6×6×1 (generalised) k-points, and its energy is on 11×11×1 (generalised). The DFT code's search for lower electronic states ran on each final structure, and included magnetic ones. HSE06, PBEsol and LDA repeated the highest points as single points on r²SCAN's structures, at 300, 300 and 300 eV. The structures were scaled by 0.992 for PBEsol and 0.980 for LDA, which brings the pure host to that functional's own volume. HSE06 took the coarser mesh, and its energies add r²SCAN's change from that to the finer one. There is no spin–orbit coupling, and no vibration or temperature. Neighbours are listed out to 3.24 Å, or to 1.22 times the nearest one's distance if that is more.", "known_errors": "The energy of slip hasn't been checked against measurements. Cells half as long again moved six curves' tops by 0.3% on average. A search on a wider grid, with about four times the points, found no lower unbroken path for any of 20 curves drawn at random.", "doubts": ["Some of these results are doubtful; see the notes after them."], "geometry_r2SCAN": {"vector_in_the_printed_cells_ang": [2.168, -3.756, 0.0], "its_length_ang": 4.337, "gap_between_the_atomic_planes_ang": 0.885}, "straight_path": {"highest_energy_mJ_per_m2": {"r2SCAN": 1926, "HSE06": 1941, "PBEsol": 1920, "LDA": 2084}, "agreement": "The methods agree on the sign. They span 164, or 8% of their mean size.", "its_share_of_the_vector": 0.5, "steepest_slope_r2SCAN_GPa": 16.32, "curve_r2SCAN": {"share_of_the_vector": [0.062, 0.125, 0.188, 0.25, 0.312, 0.375, 0.438, 0.5], "energy_mJ_per_m2": [161, 552, 985, 1347, 1615, 1792, 1894, 1926], "restoring_stress_GPa": [11.31, 16.27, 15.01, 11.66, 7.96, 4.89, 2.36, 0.0], "expansion_along_the_normal_ang": [0.09, 0.3, 0.52, 0.7, 0.85, 0.95, 1.0, 1.02], "gap_on_the_mesh_eV": [1.49, 1.06, 0.57, 0.18, 0.06, 0.05, 0.04, 0.04], "shortest_distance_across_the_plane_ang": ["Se–Cd 2.48", "Se–Cd 2.39", "Se–Cd 2.36", "Se–Cd 2.34", "Se–Cd 2.34", "Se–Cd 2.35", "Se–Cd 2.34", "Se–Cd 2.34"]}, "at_the_highest_point_r2SCAN": {"on_the_coarser_mesh_mJ_per_m2": 1916, "nearest_inequivalent_atoms": [{"element": "Se", "height_ang": -4.5, "neighbours_ang": "1 Cd at 2.625, 3 Cd at 2.663", "bader_charge_e": -0.8}, {"element": "Cd", "height_ang": -3.6, "neighbours_ang": "1 Se at 2.605, 3 Se at 2.663", "bader_charge_e": 0.85}, {"element": "Se", "height_ang": -0.99, "neighbours_ang": "1 Cd at 2.344, 1 Cd at 2.605", "bader_charge_e": -0.74}, {"element": "Cd", "height_ang": 0.99, "neighbours_ang": "1 Se at 2.344, 1 Se at 2.553", "bader_charge_e": 0.68}, {"element": "Se", "height_ang": 3.54, "neighbours_ang": "1 Cd at 2.553, 3 Cd at 2.674", "bader_charge_e": -0.8}, {"element": "Cd", "height_ang": 4.48, "neighbours_ang": "1 Se at 2.616, 3 Se at 2.674", "bader_charge_e": 0.82}], "cell_ang": [[4.337, 0.0, 0.0], [2.168, 3.756, 0.0], [-1.084, 1.878, 22.263]], "atoms_ang": ["Cd 2.168 1.252 0.554", "Se 2.168 1.252 3.178", "Cd 4.337 2.504 4.105", "Se 4.337 2.504 6.730", "Cd 2.168 3.756 7.638", "Se 2.168 3.756 10.243", "Cd 1.084 3.130 12.225", "Se 1.084 3.130 14.778", "Cd 3.253 4.382 15.715", "Se 3.253 4.382 18.331", "Cd 3.253 1.878 19.267", "Se 3.253 1.878 21.888"]}}, "free_path": {"highest_energy_mJ_per_m2": {"r2SCAN": 575, "HSE06": 559, "PBEsol": 602, "LDA": 669}, "agreement": "The methods agree on the sign. They span 110, or 18% of their mean size.", "its_share_of_the_vector": 0.25, "curve_r2SCAN": {"share_of_the_vector": [0.062, 0.125, 0.188, 0.25, 0.312, 0.375, 0.438, 0.5, 0.562, 0.625, 0.688, 0.75, 0.812, 0.875, 0.938], "energy_mJ_per_m2": [139, 369, 523, 575, 524, 369, 138, -0.9, 138, 369, 524, 575, 523, 369, 139], "restoring_stress_GPa": [8.51, 7.52, 3.86, 0.07, -3.81, -7.53, -8.55, 0.0, 8.55, 7.53, 3.81, -0.07, -3.86, -7.52, -8.51], "expansion_along_the_normal_ang": [0.08, 0.21, 0.3, 0.34, 0.3, 0.21, 0.08, 0.0, 0.08, 0.21, 0.3, 0.34, 0.3, 0.21, 0.08], "move_to_the_side_ang": [-0.09, -0.28, -0.48, -0.65, -0.82, -1.0, -1.17, -1.25, -1.17, -1.0, -0.82, -0.65, -0.48, -0.28, -0.09], "gap_on_the_mesh_eV": [1.51, 1.28, 1.12, 1.06, 1.12, 1.28, 1.51, 1.64, 1.51, 1.28, 1.12, 1.06, 1.12, 1.28, 1.51], "shortest_distance_across_the_plane_ang": ["Se–Cd 2.52", "Se–Cd 2.50", "Se–Cd 2.50", "Se–Cd 2.51", "Se–Cd 2.50", "Se–Cd 2.49", "Se–Cd 2.52", "Se–Cd 2.66", "Se–Cd 2.52", "Se–Cd 2.49", "Se–Cd 2.50", "Se–Cd 2.51", "Se–Cd 2.50", "Se–Cd 2.50", "Se–Cd 2.52"]}, "at_the_highest_point_r2SCAN": {"on_the_coarser_mesh_mJ_per_m2": 575, "nearest_inequivalent_atoms": [{"element": "Se", "height_ang": -4.16, "neighbours_ang": "1 Cd at 2.642, 1 Cd at 2.655, 2 Cd at 2.661", "bader_charge_e": -0.81}, {"element": "Cd", "height_ang": -3.26, "neighbours_ang": "1 Se at 2.630, 1 Se at 2.655, 2 Se at 2.661", "bader_charge_e": 0.84}, {"element": "Se", "height_ang": -0.63, "neighbours_ang": "2 Cd at 2.508, 1 Cd at 2.630", "bader_charge_e": -0.83}, {"element": "Cd", "height_ang": 0.63, "neighbours_ang": "2 Se at 2.508, 1 Se at 2.622", "bader_charge_e": 0.8}, {"element": "Se", "height_ang": 3.25, "neighbours_ang": "1 Cd at 2.622, 1 Cd at 2.657, 2 Cd at 2.662", "bader_charge_e": -0.82}, {"element": "Cd", "height_ang": 4.15, "neighbours_ang": "1 Se at 2.642, 1 Se at 2.657, 2 Se at 2.662", "bader_charge_e": 0.82}], "cell_ang": [[4.337, 0.0, 0.0], [2.168, 3.756, 0.0], [-0.021, -1.264, 21.582]], "atoms_ang": ["Cd 2.193 1.266 0.401", "Se 2.193 1.266 3.043", "Cd 4.362 2.518 3.945", "Se 4.352 2.512 6.587", "Cd 4.348 0.007 7.482", "Se 4.329 -0.005 10.112", "Cd 2.161 -0.004 11.373", "Se 2.163 -0.003 13.995", "Cd 4.328 1.247 14.894", "Se 4.340 1.254 17.537", "Cd 2.172 2.506 18.439", "Se 2.172 2.506 21.081"]}}, "perfect_crystal_r2SCAN": {"space_group": "F-43m (216)", "unstrained_cell_to_which_the_indices_refer": {"a_ang": 6.133, "b_ang": 6.133, "c_ang": 6.133, "alpha": 90.0, "beta": 90.0, "gamma": 90.0}, "bulk_modulus_at_fixed_shape_and_sites_GPa": 52, "unstrained_gap_eV": 1.05, "atoms": [{"element": "Cd", "neighbours_ang": "4 Se at 2.656", "bader_charge_e": 0.82}, {"element": "Se", "neighbours_ang": "4 Cd at 2.656", "bader_charge_e": -0.82}]}, "notes_on_the_results": {"doubts": ["In HSE06 the DFT code warned of small_band_overlap. That is a numerical caution on a cell with little or no gap, and not a finding."]}, "run_times": ["r²SCAN relaxation of the perfect crystal, in the DFT code (2 atoms): 11 s on 8 vCPUs (AMD EPYC).", "a search of paths of slip on the learned potential PET-MAD (8 atoms): 26 s on 16 vCPUs (AMD EPYC).", "r²SCAN single points of the perfect crystal, in the DFT code (12 atoms): 60 s on 8 vCPUs (Intel Xeon).", "r²SCAN relaxations and single points along a slip, in the DFT code, 3 runs (12 atoms): 71 to 1,329 s each on 16 vCPUs (AMD EPYC, Intel Xeon).", "HSE06 single points on r²SCAN's structures, in the DFT code (12 atoms): 263 s on 16 vCPUs (Intel Xeon).", "PBEsol search for the perfect crystal's volume, in the DFT code (2 atoms): 5 s on 8 vCPUs (AMD EPYC).", "PBEsol single points on r²SCAN's structures, in the DFT code (12 atoms): 117 s on 16 vCPUs (Intel Xeon).", "LDA search for the perfect crystal's volume, in the DFT code (2 atoms): 4 s on 8 vCPUs (AMD EPYC).", "LDA single points on r²SCAN's structures, in the DFT code (12 atoms): 126 s on 16 vCPUs (Intel Xeon)."]}